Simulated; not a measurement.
{"film": "amorphous In₂O₃", "defect": "one F in place of an O", "series": "F atoms in place of O in amorphous In₂O₃, from site to site", "method": "Plane-wave PAW DFT in our DFT code, at the one k-point (¼, ¼, ¼) and at the film's own fixed lattice. r²SCAN found the structures, with the middle of a smooth cutoff at 330 eV in the searches and then at 540 eV. HSE06, DD-PBE0 and HISS are single points at those structures, at 510 eV. DD-PBE0 has 1/ε∞ = 0.243 of exact exchange, by the film's calculated ε∞, and HISS is a double range-separated hybrid. An even number of electrons was relaxed without spin, and then tested for a lower magnetic state in r²SCAN, but not in the hybrids. \"HSE06, relaxed\" is no single point, but has each structure converged again in HSE06. At each charge DFT relaxed starting structures about the site. Where a first round of those gave a form of the wanted sort, with an even number of electrons, a learned potential proposed more. The lowest form of that sort was taken, which needn't be the lowest in the cell. Where hops were searched, it then settled, step by step, into any lower minimum that it reaches with its charge kept, either over less than 0.2 eV or, if that minimum is no hop away, by a way no higher than its lowest hop. The film wasn't annealed about it. At +1 it's the ion F⁻ at the chosen O's site, or within 2.5 Å of it. At −1, r²SCAN searched for a form that traps two further electrons on metals, of which one lies within 4.2 Å of that site or of the ion. Where there is none, or the level (+1/−1) lies over the conduction edge, it's a shallow donor as far as this search shows, and any such trap is at most metastable. Its starts had the ion at or beside its site, so that form and level are for an ion that has had no time to diffuse away. Parting into a neutral vacancy and a distant ion is often lower, and is estimated apart, where both were calculated. That adds the vacancy's formation energy to that of the added ion that is its cell's lowest in r²SCAN, with no interaction or barrier. Charge 0 wasn't searched, since all three traps of one electron that we tested gave it to the band in a larger cell. A hop moves the defect by over 1.5 Å, or changes which anions are bonded to each other. It keeps its charge all the way, and in r²SCAN has a barrier back of at least 0.15 eV. Ways on which the charge leaves for a band weren't aimed at, and don't count. A move of under 2.5 Å counts only if the ion both loses a metal and gains one. Changing places with an O was hardly searched. A hop may only cross the void that it's in, and leaving that can take several times as much, so the lowest doesn't show how mobile it is. Its hops were aimed at places between the film's atoms. Most leave its own site vacant, though an O may move in. Those by way of a second vacancy, which may be far lower, weren't searched. A hop's barrier is r²SCAN's highest saddle over the start, with no zero-point energy or correction for images. Where it has several, those within 0.1 eV of that one were tested too, and some lower ones, as where its prefactor is large. Its rate adds the waiting time over any of them that lengthens the wait by a quarter or more in some method. An untested one may still be the slowest. A rate is along that one way, and counts no time in any minimum but the start. A hop's end may fall further. A single hop may be undone, so these aren't the activation energies of diffusion. Climbing-image nudged elastic bands (NEBs) ran towards the likeliest neighbouring minima. A saddle was sought at each hump, and any that converged was relaxed down both sides, until saddles, or NEBs with no hump, joined the two ends, or a few rounds had run. The lowest hops found are given, with each sort of end in turn. Rates are from harmonic transition-state theory with quantum modes and no thermal expansion, times Skodje and Truhlar's tunnelling factor for a parabolic barrier. A prefactor is one saddle's rate divided by exp(−barrier/kT), so it includes the zero-point energy, which the barrier leaves out. Every method's rate has r²SCAN's prefactor, in which any other mode within 15 cm⁻¹ of zero counts as 15. The modes are the whole cell's, at the lower cutoff. Structures and charges are r²SCAN's. A way that was still unjoined after a few rounds of NEBs was dropped, unless those put it under every joined hop, in which case more were run. In, Ga and Zn count as bonded to O, F or N within 2.65, 2.35 and 2.5 Å, and to Cl within 0.35 more. Two anions are bonded within 2.1 Å, or 2.3 with Cl. A metal's count of O leaves out an added O₂. Its bond to O is broken or made if it passes that length by 0.15 Å on both sides.", "film's_making": "The film is modelled by 7 cubic, periodic and stoichiometric cells of 180 atoms, with no surface and no hydrogen of their own. A learned potential cooled each from a melt, at 30 K/ps from 1,900 to 700 K, at no pressure. Most compositions were cooled more slowly, but those like this one then tend to crystallise. 5 more of this film's cells were dropped for beginning to crystallise. r²SCAN relaxed the cells to zero pressure, though a cube keeps a shear stress of about 1 GPa, and aged them: it put a vacancy (neutral, and +2) or a proton at each O, or a hydride beside each metal atom, relaxed, undid that and relaxed again, and kept any form that was over 0.04 eV lower with no O–O or metal–metal bond. A wider search can still find lower ones. A sputtered or ALD film isn't made so, and its structure may differ.", "known_errors": "At 14 sites of seven such defects in two compositions, r²SCAN's search was repeated with about twice the starts and paths. Two, of F and Cl in an O's place, found lower starts and hadn't ended. Of the others' 14 lowest barriers, eight stayed within 0.05 eV, and six fell, by 3 to 23%, so a lower hop is often missed. Converged again in cells four times as large, in r²SCAN at the lower cutoff, 13 barriers moved by 0.06 eV (root mean square; 4% of their mean), and one of them by about 20%. Another, which moves 26 atoms, didn't converge there. At the same structures, 94 r²SCAN barriers, none of them O₂'s, differed in VASP by 0.05 eV (root mean square; 4% of their mean), and the oxide ion's by 9%. Against the RPA at the same structures, 131 barriers of F, Cl, N₂ and the oxide ion differed by 8% in r²SCAN, 4% in HSE06, 5% in DD-PBE0 and 14% in HISS (root mean squares, over their mean of 1.3 eV). These defects' prefactors weren't tested, and nor was the harmonic approximation.", "lab_check": "We know of no measured barrier or rate that is surely this defect's, so these values are unchecked.", "cell": {"atoms": "In72 O108", "side_Å": 13.45, "film's_density_g/cm³": 6.77}, "site": "cell 6, site 162 (In4), an O that was chosen at random, apart from its cell's others", "charges": [{"charge": "+1", "start": {"it_is": "a fluoride ion", "its_anions": [{"atom": "F", "its_metals_(and_how_many_O_each_has)": "In at 2.13 Å (4 O), In at 2.23 Å (5 O), In at 2.33 Å (4 O)", "Bader_charge_e": -0.79}]}, "search": "18 relaxations at neighbouring places, 18 NEBs and 13 saddles, some of which may be the same", "hops": [{"hop": "F moves to another place", "its_move_Å": 1.69, "its_metals": {"kept": "In2", "lost": "In", "gained": "In2"}, "from_its_site_at_the_start_and_the_end_Å": [0.1, 1.6], "an_O_ends_within_1_Å_of_where_it_was": false, "saddles_on_the_way": 1, "film's_change": {"furthest_move": "O by 2.10 Å", "move_over_0.5_Å": "11 O, 1 F and 4 In", "bonds_broken": "10 In–O", "bonds_made": "6 In–O"}, "saddle": {"its_unstable_mode_moves_most": "O", "its_anions": [{"atom": "F", "its_metals_(and_how_many_O_each_has)": "In at 2.25 Å (5 O), In at 2.29 Å (4 O), In at 2.32 Å (4 O)", "Bader_charge_e": -0.81}], "moving_O's_metals": "In at 2.03 Å (4 O), In at 2.05 Å (4 O)", "atoms_within_3.5_Å_of_the_moving_O_xyz": "O 0.00 0.00 0.00; In -0.99 1.74 0.32; In 1.96 0.55 0.21; F 0.79 1.82 1.75; O -2.18 -0.66 1.45; In -1.51 -2.30 0.43; O -1.03 -2.24 -1.60; O 2.59 -1.26 -0.63; O -2.54 1.08 -1.07; In -0.72 -0.21 2.92; O 2.09 1.25 -1.78; In -1.52 -0.57 -2.68; O 0.35 -3.10 0.95; O -0.09 3.24 -0.84; O 1.14 -1.09 3.00", "imaginary_wavenumber_cm⁻¹": 109}, "end": {"it_is": "a fluoride ion", "its_anions": [{"atom": "F", "its_metals_(and_how_many_O_each_has)": "In at 2.28 Å (5 O), In at 2.29 Å (4 O), In at 2.37 Å (5 O), In at 2.60 Å (4 O)", "Bader_charge_e": -0.82}]}, "end_over_the_start_eV": {"r²SCAN": 0.25, "HSE06": 0.09, "DD-PBE0": 0.1, "HISS": 0.0, "HSE06, relaxed": 0.08}, "barrier_eV": {"r²SCAN": 0.84, "HSE06": 0.72, "DD-PBE0": 0.72, "HISS": 0.72, "HSE06, relaxed": 0.71}, "barrier's_range_across_methods": {"eV": 0.13, "percent_of_their_mean": 18}, "zero-point_change_eV": 0.01, "rates": {"100 °C": {"prefactor_THz": 37.0, "log10_of_the_rate_per_second": {"r²SCAN": 2.2, "HSE06": 3.8, "DD-PBE0": 3.8, "HISS": 3.9, "HSE06, relaxed": 4.0}, "range_in_decades": 1.8}, "250 °C": {"prefactor_THz": 43.0, "log10_of_the_rate_per_second": {"r²SCAN": 5.5, "HSE06": 6.7, "DD-PBE0": 6.7, "HISS": 6.7, "HSE06, relaxed": 6.8}, "range_in_decades": 1.3}, "400 °C": {"prefactor_THz": 46.0, "log10_of_the_rate_per_second": {"r²SCAN": 7.4, "HSE06": 8.2, "DD-PBE0": 8.2, "HISS": 8.3, "HSE06, relaxed": 8.4}, "range_in_decades": 1.0}}, "notes": ["Much of the cell rearranges on the way, so its barrier and prefactor may depend strongly on the cell's size."]}], "barriers_of_the_other_hops_that_were_found,_in_r²SCAN_at_the_lower_cutoff_eV": [2.13, 2.46, 2.54, 3.5], "notes": ["r²SCAN's search also met a minimum 0.74 eV under the start, with the defect 3.2 Å away and 17 of the atoms moved by over 0.5 Å. That may be a gain of the film's own."]}], "note_on_the_runs": "A run of rough relaxations has up to four, with the time of all and the steps of the longest.", "run_times": ["rough r²SCAN relaxations of a search, in our DFT code, 5 runs (180 atoms): 475 to 3,915 s each on 4 vCPUs (AMD EPYC, Intel Xeon).", "rough r²SCAN bands, with their saddles and descents, in our DFT code, 18 runs (180 atoms): 595 to 5,769 s each on 4 vCPUs (AMD EPYC, AMD EPYC 9755, Intel Xeon).", "r²SCAN saddle search and single point, in our DFT code (180 atoms): 344 s on 8 vCPUs (AMD EPYC).", "single points in HSE06, DD-PBE0, HISS, with the search for lower states, in our DFT code, 2 runs (180 atoms): 40 to 48 s each on one H100.", "HSE06 saddle search and single point, in our DFT code (180 atoms): 32 s on one H100.", "r²SCAN relaxation and single point, in our DFT code (180 atoms): 316 s on 8 vCPUs (AMD EPYC).", "HSE06 relaxation and single point, in our DFT code (180 atoms): 26 s on one H100.", "the whole cell's rough r²SCAN force constants, by finite differences, in our DFT code, 2 runs (180 atoms): 225 to 312 s each on one H100."]}